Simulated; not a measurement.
{"formula": "LaYMn4Ge4", "space_group": "P4/mmm", "property": "magnetocrystalline anisotropy and orbital moments", "method": {"name": "r²SCAN with spin–orbit coupling, in the projected form, by second variation, summed by tetrahedra, without the spins' canting", "program": "dft", "known_error": "On 20 ferromagnetic metals in our tests, given their measured structures and orders, it had the measured easy direction for 16 and the anisotropy constant within a factor of two for 10, but another order can reverse its sign. r²SCAN has no unique form for spins that can tilt. On 60 random magnets with small cells, in the DFT code but with smearing, older PAW data and coarser k-meshes, the spin–orbit part in its multicollinear form, which we trust less, differed from the projected form's by a median of 21%, and had the other sign for 6."}, "notes": ["These values belong to the calculated collinear order, which may well not be the real one, and another order would have others.", "In the calculated order, spins are opposed in all of the Mn–Mn pairs at 2.94 Å and in none at 4.15 Å. The real crystal's pattern can be another.", "The anisotropy is for 0 K, and includes the dipolar energy. We haven't tested the orbital moments against measurements.", "The remaining notes are on the crystal's structure and ground state.", "r²SCAN can give a metal moments that are too large, or that the real one lacks, and can choose the wrong order.", "r²SCAN's large moments on Mn made several metals' volumes over 5% too large in our tests."], "values": {"anisotropy_constant_MJ_per_m3": 0.54, "anisotropy_energy_meV_per_magnetic_atom": 0.16, "easy_axis": "c", "direction_is_clear_of_the_k_point_error": true, "orbital_moments_μB": {"spins along c": {"Mn": 0.01}, "spins along a": {"Mn": 0.012}}}, "structure": {"cell": {"a": 4.155, "c": 10.949}, "sites": [["La", "1a", 0, 0, 0], ["Y", "1d", 0.5, 0.5, 0.5], ["Mn", "4i", 0, 0.5, 0.2572], ["Ge", "2g", 0, 0, 0.386], ["Ge", "2h", 0.5, 0.5, 0.123]], "relaxed_in": "r²SCAN", "starting_structure": "a guess, made by putting other elements into another crystal's structure, and relaxing or resizing it with learned potentials"}, "ground_state": {"method": "r²SCAN", "program": "dft", "energy_above_hull_meV_per_atom": 0, "magnetic_order": "antiferromagnetic"}, "notes_on_the_results": {"notes": ["Spin–orbit coupling is added to the collinear state by second variation. In r²SCAN the spin moments within atomic spheres are Mn ±3.62 μB.", "The easy axis is c. Spins at right angles to it, along a, cost 0.159 meV per magnetic atom more, so K = 0.54 MJ/m³, to within about 0.03 from the k-points and how they are summed.", "In meV per magnetic atom, the energy along a less that along c is made of +0.110 from spin–orbit coupling in second variation with smearing, −0.008 from removing the smearing and +0.058 from the dipolar fields between the atoms (without a sample's shape). Half the change in each element's spin–orbit energy is La +0.017, Y +0.005, Mn +0.056, Ge +0.031. That splits what two elements cause together equally between them, and would add up to the first part if second order were exact.", "Orbital moments are means over a site's atoms, projected on orthogonalised (Löwdin) atomic orbitals, in second variation, and positive where parallel to the atom's spin.", "The dipolar part is summed over the spin density of the run without spin–orbit coupling. It leaves out each atom's field on itself, taking an atom to be all the points that lie nearest to it. With touching spheres as the atoms, it would be +0.056 meV per magnetic atom, in place of +0.058.", "In its projected form, r²SCAN sees the spin density only along the direction that is being tested, so a tilt of the spins away from that direction has no exchange field. Symmetry lets the spins cant when they lie along some of these directions. The projected form leaves out the energy of that canting, which can exceed the whole anisotropy, and reverse its sign.", "The finest k-mesh has 784 points. The directions' energies are summed on it by tetrahedra, which have no smearing but converge more slowly with the k-mesh. The density, the spin and orbital moments and the elements' shares have a Gaussian smearing of 0.1 eV. The PAW data and the cutoff, of 528 eV, are the defaults of the DFT code."]}, "run_times": {"this_property": ["r²SCAN single point (20 atoms, 98 k-points, spin-polarised): 21 s on 8 vCPUs (Intel Xeon).", "NumPy and SciPy, dipolar sum over the spin density: 10 s on 8 vCPUs (Intel Xeon).", "r²SCAN single point with force-theorem magnetic anisotropy, continued from the converged state, 2 runs (20 atoms, 98 k-points, spin-polarised): 93 s and 4.2 min (784-point k-mesh for the non-self-consistent bands) on 8 vCPUs (Intel Xeon).", "Together these used 50 vCPU-minutes."]}}